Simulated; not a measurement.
{"series": "Ideal strengths of fluorite-type AuAl2", "what_changes": "the load", "about": "These values are gathered from the members' own records, and the series may have further members that aren't given here. A pair of members is compared in the methods that have both. The methods disagree on it if two put it in opposite orders, each by more than any stated margin, and it's otherwise too close to tell if one is within that margin. Signs are counted likewise. A percentage is null where the mean size is within the margin. Agreement between methods doesn't show that they're right.", "quantities": [{"quantity": "the peak stress, in GPa", "methods_and_checks": [{"for": ["tension along [1 0 0]", "tension along [1 1 0]", "tension along [1 1 1]"], "about": "The ideal strength is the first peak of the true stress against the engineering strain, along a path that keeps the cell's periodicity and the symmetry that the load leaves. It is an upper bound for a crystal with no defects, and real ones usually fail far below it. Each functional followed its own path in VASP 6.6.1 (a patched build). On the cases calculated so far, the main method missed its check against published measurements, most of them taken from abstracts or at second hand: the limit in tension should be at least the strength of the best whiskers, nanowires and sheets, and was 2.4 times that at the median of 31 axes. But it was over 10% below in 5, mostly fcc metals along [1 1 0], whose measurements are themselves doubtful. Over all, the order was right in 84% of the pairs whose measurements differ by over 30%."}, {"for": ["shear on (0 0 1) along [1 0 0]", "shear on (0 0 1) along [1 1 0]", "shear on (1 1 1) along [1 1 -2]"], "about": "The ideal strength is the first peak of the true stress against the engineering strain, along a path that keeps the cell's periodicity and the symmetry that the load leaves. It is an upper bound for a crystal with no defects, and real ones usually fail far below it. Each functional followed its own path in VASP 6.6.1 (a patched build). On the cases calculated so far, the main method missed its check against published measurements, most of them taken from abstracts or at second hand: a crystal's lowest limit in shear differed from the stress at an indenter's first pop-in by 38% (1.9 GPa) at the median of 22 crystals, and was the higher in 12, and the order was right in 83% of the pairs whose measurements differ by over 30%."}], "members": [{"member": "tension along [1 0 0]", "note": "In r²SCAN the path becomes unstable at about 16.0% strain and 11.6 GPa, which is 55% of its highest stress, by a long elastic wave that runs along about (1, 0, 0) in x, y and z and moves the atoms along (0, 1, 0). Beyond that the crystal would leave this path. It may fail there, or turn into a less symmetric form that carries more, which wasn't followed.", "r2SCAN": 21.1, "PBEsol": 20.2, "RPBE": 15.7}, {"member": "tension along [1 1 0]", "r2SCAN": 16.1, "PBEsol": 15.2, "RPBE": 12.1}, {"member": "tension along [1 1 1]", "r2SCAN": 17.8, "PBEsol": 15.6, "RPBE": 13.1}, {"member": "shear on (0 0 1) along [1 0 0]", "note": "In r²SCAN the structure changes abruptly, or the stress dips, just past 14.0% strain and 4.84 GPa, so its highest stress may be another form's. In PBEsol the structure changes abruptly, or the stress dips, just past 9.6% strain and 3.47 GPa, so its highest stress may be another form's. In RPBE the structure changes abruptly, or the stress dips, just past 14.0% strain and 3.86 GPa, so its highest stress may be another form's.", "r2SCAN": 5.15, "PBEsol": 4.19, "RPBE": 4.09}, {"member": "shear on (0 0 1) along [1 1 0]", "note": "In r²SCAN the path becomes unstable at about 13.7% strain and 7.75 GPa, which is 62% of its highest stress, by a long elastic wave that runs along about (-0.8, 0, 0.6) in x, y and z and moves the atoms along (0, -1, 0). Beyond that the crystal would leave this path. It may fail there, or turn into a less symmetric form that carries more, which wasn't followed.", "r2SCAN": 12.4, "PBEsol": 10.3, "RPBE": 8.88}, {"member": "shear on (1 1 1) along [1 1 -2]", "note": "In r²SCAN the path becomes unstable at about 20.5% strain and 9.42 GPa, which is 95% of its highest stress, by a long elastic wave that runs along about (-0.2, 0, 1) in x, y and z and moves the atoms along (0, 1, 0). Beyond that the crystal would leave this path. It may fail there, or turn into a less symmetric form that carries more, which wasn't followed.", "r2SCAN": 9.91, "PBEsol": 9.44, "RPBE": 7.29}], "agreement": {"margin": 0.2, "all methods": {"on_each_member's_sign": {"agree": 6, "disagree": 0}, "on_each_pair's_order": {"agree": 15, "disagree": 0}}, "PBEsol against r2SCAN": {"on_each_member's_sign": {"agree": 6, "disagree": 0}, "on_each_pair's_order": {"agree": 15, "disagree": 0}, "mean_difference": -1.26, "mean_absolute_difference_as_percent_of_the_mean_size": 9.1, "mean_absolute_difference_in_changes_between_members_as_percent_of_their_mean_size": 11.5}, "RPBE against r2SCAN": {"on_each_member's_sign": {"agree": 6, "disagree": 0}, "on_each_pair's_order": {"agree": 15, "disagree": 0}, "mean_difference": -3.55, "mean_absolute_difference_as_percent_of_the_mean_size": 25.8, "mean_absolute_difference_in_changes_between_members_as_percent_of_their_mean_size": 26.5}}}, {"quantity": "the strain at the peak, in per cent", "methods_and_checks": [{"for": ["tension along [1 0 0]", "tension along [1 1 0]", "tension along [1 1 1]"], "about": "The ideal strength is the first peak of the true stress against the engineering strain, along a path that keeps the cell's periodicity and the symmetry that the load leaves. It is an upper bound for a crystal with no defects, and real ones usually fail far below it. Each functional followed its own path in VASP 6.6.1 (a patched build). On the cases calculated so far, the main method missed its check against published measurements, most of them taken from abstracts or at second hand: the limit in tension should be at least the strength of the best whiskers, nanowires and sheets, and was 2.4 times that at the median of 31 axes. But it was over 10% below in 5, mostly fcc metals along [1 1 0], whose measurements are themselves doubtful. Over all, the order was right in 84% of the pairs whose measurements differ by over 30%."}, {"for": ["shear on (0 0 1) along [1 0 0]", "shear on (0 0 1) along [1 1 0]", "shear on (1 1 1) along [1 1 -2]"], "about": "The ideal strength is the first peak of the true stress against the engineering strain, along a path that keeps the cell's periodicity and the symmetry that the load leaves. It is an upper bound for a crystal with no defects, and real ones usually fail far below it. Each functional followed its own path in VASP 6.6.1 (a patched build). On the cases calculated so far, the main method missed its check against published measurements, most of them taken from abstracts or at second hand: a crystal's lowest limit in shear differed from the stress at an indenter's first pop-in by 38% (1.9 GPa) at the median of 22 crystals, and was the higher in 12, and the order was right in 83% of the pairs whose measurements differ by over 30%."}], "members": [{"member": "tension along [1 0 0]", "note": "In r²SCAN the path becomes unstable at about 16.0% strain and 11.6 GPa, which is 55% of its highest stress, by a long elastic wave that runs along about (1, 0, 0) in x, y and z and moves the atoms along (0, 1, 0). Beyond that the crystal would leave this path. It may fail there, or turn into a less symmetric form that carries more, which wasn't followed.", "r2SCAN": 35.0, "PBEsol": 35.0, "RPBE": 35.0}, {"member": "tension along [1 1 0]", "r2SCAN": 17.5, "PBEsol": 22.5, "RPBE": 20.0}, {"member": "tension along [1 1 1]", "r2SCAN": 22.5, "PBEsol": 22.5, "RPBE": 22.5}, {"member": "shear on (0 0 1) along [1 0 0]", "note": "In r²SCAN the structure changes abruptly, or the stress dips, just past 14.0% strain and 4.84 GPa, so its highest stress may be another form's. In PBEsol the structure changes abruptly, or the stress dips, just past 9.6% strain and 3.47 GPa, so its highest stress may be another form's. In RPBE the structure changes abruptly, or the stress dips, just past 14.0% strain and 3.86 GPa, so its highest stress may be another form's.", "r2SCAN": 24.5, "PBEsol": 17.5, "RPBE": 17.5}, {"member": "shear on (0 0 1) along [1 1 0]", "note": "In r²SCAN the path becomes unstable at about 13.7% strain and 7.75 GPa, which is 62% of its highest stress, by a long elastic wave that runs along about (-0.8, 0, 0.6) in x, y and z and moves the atoms along (0, -1, 0). Beyond that the crystal would leave this path. It may fail there, or turn into a less symmetric form that carries more, which wasn't followed.", "r2SCAN": 24.5, "PBEsol": 22.6, "RPBE": 21.0}, {"member": "shear on (1 1 1) along [1 1 -2]", "note": "In r²SCAN the path becomes unstable at about 20.5% strain and 9.42 GPa, which is 95% of its highest stress, by a long elastic wave that runs along about (-0.2, 0, 1) in x, y and z and moves the atoms along (0, 1, 0). Beyond that the crystal would leave this path. It may fail there, or turn into a less symmetric form that carries more, which wasn't followed.", "r2SCAN": 24.5, "PBEsol": 26.9, "RPBE": 24.5}], "agreement": {"margin": 2.0, "all methods": {"on_each_member's_sign": {"agree": 6, "disagree": 0}, "on_each_pair's_order": {"agree": 6, "disagree": 1, "too_close_to_tell": 8}}, "PBEsol against r2SCAN": {"on_each_member's_sign": {"agree": 6, "disagree": 0}, "on_each_pair's_order": {"agree": 6, "disagree": 1, "too_close_to_tell": 8}, "mean_difference": -0.25, "mean_absolute_difference_as_percent_of_the_mean_size": 11.0, "mean_absolute_difference_in_changes_between_members_as_percent_of_their_mean_size": 78.0}, "RPBE against r2SCAN": {"on_each_member's_sign": {"agree": 6, "disagree": 0}, "on_each_pair's_order": {"agree": 7, "disagree": 1, "too_close_to_tell": 7}, "mean_difference": -1.33, "mean_absolute_difference_as_percent_of_the_mean_size": 8.8, "mean_absolute_difference_in_changes_between_members_as_percent_of_their_mean_size": 62.0}}}]}